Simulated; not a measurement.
{"material": "Fm-3m LaMg₃(110) on P4₂/nmc ZrO₂(100)", "family": "metals on semiconductors and insulators", "design": {"substrate": "ZrO2 P4_2/nmc", "film": "LaMg3", "fit": 1}, "method": "One abrupt interface between two stoichiometric slabs in vacuum, at 0 K, with the film strained to the substrate. Indices are on the axes of each space group's standard setting. Each crystal was relaxed beforehand in r²SCAN+rVV10 in VASP. The learned potential PET-MAD ranked its faces and endings, and with D3 chose the arrangement, and but for magnetic metals and some other magnets set the film's thinning and inner displacements and each slab's far face, which DFT holds as they are. r²SCAN+rVV10 in our DFT code (PAW, 480 eV, dipole correction) relaxed up to 6 Å on each side of the interface, and the same atoms of each slab alone, for up to three pairs of endings. The values are those of the pair with the highest work of separation less the cost of its two cuts, which is the potential's less what the bare slabs gain in DFT. Band edges are those of the unstrained bulk crystals in HSE06, plus any spin–orbit shift from r²SCAN in VASP, lined up by the atoms' potentials in each slab's middle, and followed to the interface along any field there.", "check_against_measurements": {"summary": "The barriers were compared with published measurements on 249 pairs, whatever face was measured and with a pair's two barriers related by its measured gap, and were 0.45 eV off for electrons and 0.53 for holes (root mean square), with the largest misses on wide gaps. Their differences between two substrates under one metal beat predicting none, though for electrons only narrowly without the gaps of over 5 eV, but those between two metals on one substrate didn't: they were 0.44 eV off against 0.38, though 70% of those measured at 0.2 eV or more had the right sign. The works were compared with those of 62 pairs, mostly from liquid drops on ceramics or glass and then raised by 28% (the median by which the solid metals' calculated surface energies exceed their liquids' measured surface tensions), and were 0.76 J/m² too high on average, most of all on nitrides, SiC and diamond, and their differences were worse than predicting none (1.04 against 0.54 J/m²). The dipole is unchecked. Where two metals' barriers were calculated to differ by 0.65 eV or more, the measured difference was typically a third of that, so a ranking of metals is the calculation's, and may not hold in real contacts. The 25 electron barriers that were calculated at 0.6 eV or less, with 1.5 eV or more for holes, were 0.5 eV too low on average. About a fifth of the library was added after this comparison: most of its magnets, ordered alloys and semimetals, every crystal of over 24 atoms, and those with Pr, Nd or a noble gas. Eleven electron barriers with those metals, seven of them Cr's, were then 0.77 eV off, or 0.43 without Cr on BN, which was 2.2 eV too low. Three more were stopped unfinished.", "properties": {"electron barrier": {"bar": "missed, with an error in a change of substrate of 0.63 eV, against a bar of 0.40 and 1.31 for predicting no change", "least_change_taken_as_resolved": "0.65 eV"}, "hole barrier": {"bar": "missed, with an error in a change of substrate of 0.80 eV, against a bar of 0.40 and 1.71 for predicting no change", "least_change_taken_as_resolved": "0.8 eV"}}, "failed": {"a barrier's change between two metals on one substrate": "an error of 0.44 eV, against a bar of 0.40 and 0.38 for predicting no change", "work of separation": "an error in a change of 1.04 J/m², against a bar of 0.45 and 0.54 for predicting no change"}}, "known_limit": "Against measurements of liquid metals on crystals with a gap, this method's works of separation did worse than predicting no change. They are those of ideal, clean faces, and can be many times the measured ones, above all on diamond, SiC and nitrides.", "warnings": ["Nothing tests how far the two crystals would react in time, or whether this interface could be grown. Other faces, endings or oxygen contents can give very different values."], "caution": "Some of these results are doubtful; see the notes after them.", "substrate": {"formula": "ZrO2", "space_group": "P4_2/nmc", "lattice_lengths_A": [3.596, 3.596, 5.201], "face": "(100)", "cells_in_the_ending": 1, "outer_planes_before_relaxing": "ZrO₂, ZrO₂ at 1.8 Å", "on_the_relaxed_bare_face": "each element's outermost atom lies at a depth of 0.0 Å for O and 0.3 Å for Zr", "hse06_gap_eV": 5.69, "r2scan_rvv10_gap_without_spin_orbit_coupling_eV": 4.58, "spin_orbit_coupling_included": true, "bare_ionisation_energy_eV": 7.11, "bare_electron_affinity_eV": 1.42}, "film": {"formula": "LaMg3", "space_group": "Fm-3m", "lattice_lengths_A": [7.47, 7.47, 7.47], "face": "(110)", "cells_in_the_ending": 1, "outer_planes_before_relaxing": "LaMg₃, LaMg₃ at 2.6 Å", "on_the_relaxed_bare_face": "each element's outermost atom lies at a depth of 0.0 Å for Mg and 0.2 Å for La", "note": "The lattice lengths are the unstrained crystal's, and the bare levels the strained film's.", "bare_work_function_eV": 3.65}, "fit": "1 cell of LaMg₃(110) on 2 of ZrO₂(100), with [1-10] along [001], in 37.4 Å² and 86 atoms; the film is strained by −1.5% and −3.7% in the plane and +1.8% along its normal", "values": {"electron_barrier_eV": 1.03, "hole_barrier_eV": 4.66, "work_of_separation_J_per_m2": 1.51, "shortest_distance_across_A": 2.12, "interface_dipole_eV": 1.2}, "standard_errors": {}, "definitions": {"electron_barrier_eV": "The substrate's conduction edge less the Fermi level.", "hole_barrier_eV": "The Fermi level less the substrate's valence edge.", "work_of_separation_J_per_m2": "The energy to part the interface into two relaxed slabs, with the film still strained.", "shortest_distance_across_A": "The shortest distance between an atom of the substrate and one of the film.", "interface_dipole_eV": "How far joining raises the film's levels against the substrate's, from where a common vacuum level puts them."}, "search": ["the learned potential PET-MAD, with D3's dispersion, relaxed 32 placings, and has a work of separation of 1.76 J/m² for this one", "ZrO₂ ends, before relaxing and in one cell of its face, in ZrO₂, ZrO₂ at 1.8 Å", "LaMg₃ ends, before relaxing and in one cell of its face, in LaMg₃, LaMg₃ at 2.6 Å"], "other_endings": [], "bonding": "shortest distance across 2.12 Å (Mg–O, the film's atom first); contacts within 1.17 times their covalent radii and 0.7 Å of both atoms' shortest: Mg–O 5.3 per nm² at 2.12–2.16 Å, La–O 5.3 per nm² at 2.37–2.45 Å, Mg–Zr 5.3 per nm² at 3.22 Å", "structure": {"cell_A": [[0.0, 5.201, 0.0], [-7.192, 0.0, 0.0], [0.0, 0.0, 44.8]], "symbols": "Zr O O Zr O O Zr O O Zr O O Zr O O Zr O O Zr O O Zr O O Zr O O Zr O O Zr O O Zr O O Zr O O Zr O O Zr O O Zr O O Zr O O Zr O O Zr O O Zr O O Zr O O Zr O O La Mg Mg Mg La Mg Mg Mg La Mg Mg Mg La Mg Mg Mg La Mg Mg Mg", "substrate_atoms": 66, "positions_from_the_learned_potential_A": [[-3.6, 2.11, 6.87], [-1.8, 0.98, 6.53], [-1.8, 3.43, 6.58], [-1.8, 4.76, 8.13], [-3.59, 0.75, 8.39], [-3.6, 3.39, 8.42], [-3.59, 2.55, 10.35], [-1.8, 1.6, 10.35], [-1.8, 4.19, 10.2], [-1.8, 0.0, 12.04], [-3.6, 1.04, 12.04], [-3.6, 3.64, 12.04], [-3.6, 2.6, 13.84], [-1.8, 1.56, 13.84], [-1.8, 4.16, 13.84], [-1.8, 0.0, 15.63], [-3.6, 1.04, 15.63], [-3.6, 3.64, 15.63], [-3.6, 2.6, 17.43], [-1.8, 1.56, 17.43], [-1.8, 4.16, 17.43], [-1.8, 0.0, 19.23], [-3.6, 1.04, 19.23], [-3.6, 3.64, 19.23], [-3.59, 2.56, 20.95], [-1.8, 1.54, 21.07], [-1.8, 4.14, 21.03], [-1.8, 5.05, 22.9], [-3.61, 0.95, 22.9], [-3.58, 3.59, 22.79], [-3.63, 2.42, 24.48], [-1.8, 1.28, 24.68], [-1.8, 3.85, 24.65], [-0.0, 2.11, 6.87], [-5.39, 0.98, 6.53], [-5.39, 3.43, 6.58], [-5.39, 4.76, 8.13], [-7.19, 0.75, 8.39], [-0.0, 3.39, 8.42], [-7.19, 2.55, 10.35], [-5.39, 1.6, 10.35], [-5.4, 4.19, 10.2], [-5.39, 0.0, 12.04], [0.0, 1.04, 12.04], [0.0, 3.64, 12.04], [0.0, 2.6, 13.84], [-5.39, 1.56, 13.84], [-5.39, 4.16, 13.84], [-5.39, 0.0, 15.63], [0.0, 1.04, 15.63], [0.0, 3.64, 15.63], [0.0, 2.6, 17.43], [-5.39, 1.56, 17.43], [-5.39, 4.16, 17.43], [-5.39, 0.0, 19.23], [0.0, 1.04, 19.23], [0.0, 3.64, 19.23], [-0.0, 2.56, 20.95], [-5.39, 1.54, 21.05], [-5.39, 4.14, 21.04], [-5.39, 5.04, 22.89], [-7.18, 0.95, 22.89], [-0.02, 3.59, 22.79], [-7.17, 2.42, 24.48], [-5.4, 1.26, 24.77], [-5.39, 3.83, 24.62], [-1.79, 0.28, 38.11], [-5.39, 0.28, 37.9], [-7.07, 2.88, 38.27], [-3.7, 2.88, 38.27], [-5.39, 2.88, 35.53], [-1.79, 2.88, 35.51], [-3.53, 0.28, 35.43], [-0.04, 0.28, 35.43], [-1.79, 0.28, 32.82], [-5.38, 0.28, 32.82], [-7.15, 2.88, 32.82], [-3.61, 2.88, 32.82], [-5.39, 2.91, 30.35], [-1.79, 2.89, 30.21], [-3.46, 0.28, 29.83], [-0.11, 0.27, 29.82], [-1.79, 5.1, 26.62], [-5.39, 5.02, 26.31], [-7.06, 2.56, 27.7], [-3.72, 2.55, 27.7]], "relaxed_positions_A": [[-3.6, 2.11, 6.87], [-1.8, 0.98, 6.53], [-1.8, 3.43, 6.58], [-1.8, 4.76, 8.13], [-3.59, 0.75, 8.39], [-3.6, 3.39, 8.42], [-3.59, 2.55, 10.35], [-1.8, 1.6, 10.35], [-1.8, 4.19, 10.2], [-1.8, 0.0, 12.04], [-3.6, 1.04, 12.04], [-3.6, 3.64, 12.04], [-3.6, 2.6, 13.84], [-1.8, 1.56, 13.84], [-1.8, 4.16, 13.84], [-1.8, 0.0, 15.63], [-3.6, 1.04, 15.63], [-3.6, 3.64, 15.63], [-3.6, 2.6, 17.43], [-1.8, 1.56, 17.43], [-1.8, 4.16, 17.43], [-1.8, 0.0, 19.23], [-3.6, 1.04, 19.23], [-3.6, 3.64, 19.23], [-3.59, 2.57, 20.98], [-1.8, 1.56, 21.02], [-1.8, 4.16, 21.02], [-1.8, 5.06, 22.93], [-3.61, 0.99, 22.85], [-3.58, 3.62, 22.81], [-3.62, 2.42, 24.49], [-1.8, 1.26, 24.64], [-1.8, 3.85, 24.64], [-0.0, 2.11, 6.87], [-5.39, 0.98, 6.53], [-5.39, 3.43, 6.58], [-5.39, 4.76, 8.13], [-7.19, 0.75, 8.39], [-0.0, 3.39, 8.42], [-7.19, 2.55, 10.35], [-5.39, 1.6, 10.35], [-5.4, 4.19, 10.2], [-5.39, 0.0, 12.04], [0.0, 1.04, 12.04], [0.0, 3.64, 12.04], [0.0, 2.6, 13.84], [-5.39, 1.56, 13.84], [-5.39, 4.16, 13.84], [-5.39, 0.0, 15.63], [0.0, 1.04, 15.63], [0.0, 3.64, 15.63], [0.0, 2.6, 17.43], [-5.39, 1.56, 17.43], [-5.39, 4.16, 17.43], [-5.39, 0.0, 19.23], [0.0, 1.04, 19.23], [0.0, 3.64, 19.23], [-0.0, 2.57, 20.98], [-5.39, 1.57, 20.99], [-5.39, 4.17, 21.04], [-5.39, 5.05, 22.93], [-7.18, 0.99, 22.85], [-0.01, 3.62, 22.81], [-7.17, 2.42, 24.49], [-5.39, 1.25, 24.72], [-5.39, 3.83, 24.64], [-1.8, 0.3, 38.17], [-5.4, 0.3, 37.96], [-7.08, 2.9, 38.33], [-3.71, 2.9, 38.33], [-5.39, 2.9, 35.59], [-1.79, 2.9, 35.58], [-3.54, 0.3, 35.49], [-0.05, 0.3, 35.5], [-1.79, 0.3, 32.88], [-5.39, 0.3, 32.88], [-7.16, 2.9, 32.88], [-3.62, 2.9, 32.88], [-5.39, 2.92, 30.41], [-1.79, 2.89, 30.2], [-3.5, 0.29, 29.85], [-0.09, 0.29, 29.84], [-1.8, 5.09, 26.66], [-5.39, 5.07, 26.37], [-7.07, 2.53, 27.71], [-3.72, 2.53, 27.71]], "largest_force_eV_per_A": 0.012}, "notes_on_the_results": {"warnings": ["The joined cell has rearranged, moving an atom of Mg in LaMg₃ by 1.2 Å, and another search could end elsewhere."]}, "run_times": ["structure search with the learned potential PET-MAD and D3 (86 atoms): 239 s on 16 vCPUs (AMD EPYC).", "r²SCAN+rVV10 potentials and edges of a bulk crystal in our DFT code (6 atoms): 4 s on 16 vCPUs (AMD EPYC).", "HSE06 band edges of a bulk crystal in our DFT code (6 atoms): 6 s on 16 vCPUs (AMD EPYC).", "r²SCAN+rVV10 relaxation of a slab in our DFT code, 3 runs (20 to 86 atoms): 39 to 191 s each on 16 vCPUs (Intel Xeon).", "r²SCAN+rVV10 single point of a slab in our DFT code, 3 runs (20 to 86 atoms): 32 to 214 s each on 16 vCPUs (Intel Xeon)."]}